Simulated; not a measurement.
{"formula": "Ac3Ru2O10", "space_group": "C2/m", "property": "magnetic ground state among collinear orders", "method": {"name": "r²SCAN", "program": "dft", "known_error": "On oxides and halides that come out as metals without a U in our tests, it told rightly whether a magnet has a net moment or is an antiferromagnet in 25 of 44, and gave moments to 32 of 38 that have no magnetic order."}, "notes": ["The moments are spins alone, and a site's is that within a sphere whose radius is about 0.4 of its atom's shortest bond. That holds only a third to three quarters of a 4d or 5d ion's spin.", "A label such as O1 counts that element's sites, in the structure's order.", "The values with spin–orbit coupling rest on a further run, with no atom moved and the spins started along c. All the others leave it out.", "Without a U, r²SCAN can turn an insulating oxide or halide with moments into a metal.", "The magnetic orders were compared without spin–orbit coupling, which is strong on Ru, and can change which is lowest.", "r²SCAN can give a metal moments that are too large, or that the real one lacks, and can choose the wrong order."], "caution": "Some of these results are doubtful; see the notes after them.", "values": {"magnetic_order": "antiferromagnetic", "kind_of_order_is_decided_in_this_method": true, "net_moment_μB_per_formula_unit": 0.0, "site_moments_μB": {"Ru": [0.97, -0.97], "O1": [0.07, -0.07], "O2": [0.04, -0.04], "O4": [0.13, -0.13]}, "with_spin_orbit": {"sizes_of_spin_moments_μB": {"Ru": 0.96}}, "without_it_on_the_same_k_points": {"sizes_of_spin_moments_μB": {"Ru": 0.97}}, "list_of_orders": [{"order": "the ground state's order (spins opposed in all of the Ru–Ru pairs at 2.55 Å, none at 5.53 Å and none at 5.66 Å)", "energy_meV_per_magnetic_atom": -48}, {"order": "spins opposed in all of the Ru–Ru pairs at 2.55 Å, half at 5.53 Å and all at 5.66 Å", "energy_meV_per_magnetic_atom": -44}, {"order": "spins opposed in all of the Ru–Ru pairs at 2.55 Å, none at 5.53 Å and all at 5.66 Å", "energy_meV_per_magnetic_atom": -44}, {"order": "spins opposed in all of the Ru–Ru pairs at 2.55 Å, half at 5.53 Å and none at 5.66 Å", "energy_meV_per_magnetic_atom": -33}, {"order": "parallel spins (0.7 μB on Ru)", "energy_meV_per_magnetic_atom": 0}]}, "structure": {"cell": {"a": 8.045, "b": 8.129, "c": 7.144, "beta": 115.66}, "sites": [["Ac", "2a", 0, 0, 0], ["Ac", "4h", 0, 0.2565, 0.5], ["Ru", "4i", 0.3622, 0, 0.8187], ["O", "4i", 0.0984, 0, 0.7185], ["O", "4i", 0.317, 0, 0.5269], ["O", "4i", 0.3649, 0, 0.096], ["O", "8j", 0.1389, 0.268, 0.211]], "relaxed_in": "r²SCAN", "starting_structure": "a guess, made by putting other elements into another crystal's structure, and relaxing or resizing it with learned potentials"}, "ground_state": {"method": "r²SCAN", "program": "dft", "energy_above_hull_meV_per_atom": 0}, "notes_on_the_results": {"notes": ["By their coarse meshes of k-points, the list's energies can be several meV off.", "Spins are opposed in all of the Ru–Ru pairs at 2.58 Å.", "This is the lowest state found from 13 collinear starts. The list's distances and energies, per Ru, are from rougher runs with fewer k-points, on the structure relaxed from parallel spins. With the two compared states relaxed and with the full k-points, this state lies 53 meV per Ru below parallel spins. The list leaves out further states, from −26 up."]}}